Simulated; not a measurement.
{"formula": "Ac3ONSe2", "space_group": "C2/m", "property": "orbital make-up of the electronic states", "method": {"name": "r²SCAN+rVV10, with Löwdin's projections of the states", "program": "our DFT code", "known_error": "In our tests on 61 crystals, our DFT code and VASP agreed within 0.05 eV on a centre and 1 point on a share nine times in ten, but another choice of orbitals often changes a share by 10 to 60% of itself, and typically moves a centre by 0.1 eV, or by 0.3 for an early metal's d and 0.7 for a metal's p."}, "notes": ["Our DFT code projects the states on free atoms' orbitals, made orthogonal by Löwdin's method, and our own script averages over energy, so counts and shares are approximate.", "A shell's centre is the mean energy of the middle 80% of its filled states, over all its element's atoms, and its marks are the means around their 10% and 90% points. Its count includes its share of the bonds, so a formally empty shell has one too.", "What a shell has below the lowest energy that is counted, as in the 2s bands of N, O and F, is left out, so its count can be short.", "Energies are from the valence-band top, and states are counted down to −12 eV. A shell may have gaps between its marks, so its centre is a mean and needn't be a level. Weight in a distant band can pull a mark far out, and the centre too.", "The shares of the highest filled and the lowest empty state are means over any states that are degenerate with them. Those within 0.3 eV can differ, since a flatter band nearby can outweigh that state.", "The rest of the states lies in shells that aren't named, such as most elements' outer s, or in no orbital, as between the atoms. Most metals' empty p shells aren't projected on, so their neighbours' counts and shares take in part of that weight.", "The d shell of Ac is wide enough to take in part of the neighbours' states, so its weight in the filled states can be too high.", "The f shell of Ac is empty in the free atom, so its count is mixed in from other states, and its weight in the filled states depends much on the projection.", "r²SCAN puts the empty f levels of Ac too low, so their share of the lowest empty states can be too high.", "These states are calculated without spin–orbit coupling, which would split Se 4p.", "The remaining notes are on the crystal's structure and ground state.", "The gap in r²SCAN+rVV10 is typically 20 to 30% too narrow, by our tests."], "structure": {"cell": {"a": 16.685, "b": 4.283, "c": 10.265, "beta": 92.09}, "sites": [["Ac", "4i", 0.0234, 0, 0.2804], ["Ac", "4i", 0.2113, 0, 0.6715], ["Ac", "4i", 0.386, 0, 0.0425], ["O", "4i", 0.4763, 0, 0.8481], ["N", "4i", 0.1106, 0, 0.8215], ["Se", "4i", 0.2012, 0, 0.1617], ["Se", "4i", 0.3859, 0, 0.4966]], "relaxed_in": "r²SCAN+rVV10", "starting_structure": "a guess, made by putting other elements into another crystal's structure, and relaxing or resizing it with learned potentials"}, "values": {"filled_shells": {"Ac 6d": {"electrons_per_atom": 1.5, "centre_eV": -2.28, "lower_mark_eV": -8.1, "upper_mark_eV": -0.6}, "Ac 5f": {"electrons_per_atom": 0.4, "centre_eV": -1.93, "lower_mark_eV": -8.3, "upper_mark_eV": -0.4}, "O 2p": {"electrons_per_atom": 4.7, "centre_eV": -2.55, "lower_mark_eV": -3.2, "upper_mark_eV": -1.6}, "N 2p": {"electrons_per_atom": 3.8, "centre_eV": -0.72, "lower_mark_eV": -1.9, "upper_mark_eV": -0.2}, "Se 4p": {"electrons_per_atom": 4.5, "centre_eV": -1.81, "lower_mark_eV": -2.9, "upper_mark_eV": -0.8}}, "shares_within_0.3_eV_of_the_valence_band_top_percent": {"N 2p": 51, "Se 4p": 22, "Ac 6d": 10, "Ac 5f": 8, "O 2p": 3, "the rest": 6}, "shares_within_0.3_eV_of_the_conduction_band_bottom_percent": {"Ac 6d": 76, "Ac 5f": 8, "Se 4p": 7, "N 2p": 2, "O 2p": 2, "the rest": 5}, "shares_of_the_highest_filled_state_percent": {"N 2p": 53, "Se 4p": 22, "Ac 5f": 8, "Ac 6d": 7, "O 2p": 4, "the rest": 6}, "shares_of_the_lowest_empty_state_percent": {"Ac 6d": 79, "Ac 5f": 7, "Se 4p": 5, "N 2p": 3, "O 2p": 1, "the rest": 5}}, "ground_state": {"method": "r²SCAN+rVV10", "program": "our DFT code", "energy_above_hull_meV_per_atom": 19, "magnetic_order": "none"}, "run_times": {"this_property": ["Our DFT code, r²SCAN+rVV10 single point with density of states (14 atoms, 108 k-points, 1,176-point k-mesh for the density of states): 3.8 min on 16 vCPUs (Intel Xeon)."]}}